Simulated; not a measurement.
{"material": "P-3m1 GeSb₄Te₇(0001) on Fm-3m Na₂Se(111)", "family": "junctions of semiconductors and insulators", "design": {"substrate": "Na2Se", "film": "GeSb4Te7", "fit": 1}, "method": "Our DFT code. r²SCAN+rVV10 with PAW at 480 eV and a dipole correction, on two stoichiometric slabs that meet at one interface, in vacuum. A metal's slab is about 12 Å thick, and another's about 18 to 22 Å, or less in the densest crystals. The learned potential PET-MAD, with D3, thins the strained film, relaxes each slab's far face, and searches the placings of a few stored endings. It moves a magnetic metal, and some other magnets, only as a whole, and those thin as a usual metal does. For up to three pairs of endings, DFT then relaxes up to 6 Å on each side of the interface, with the rest of the film rigid, and the same atoms of each slab alone. The values are those of the pair with the highest work of separation less the cost of its two cuts, which is the potential's less what the bare slabs gain in DFT. Band edges are the unstrained bulk crystals' in HSE06, plus spin–orbit shifts from r²SCAN in VASP where an element is as heavy as Cu (in a magnet, only with Se, Br, Te or I). They are lined up by the atoms' potentials in each slab's middle, and followed to the interface along any field there. Where a metal's carriers enter r²SCAN's own bands, they are read just behind the relaxed atoms. The crystals were relaxed once beforehand in VASP's r²SCAN+rVV10, and PET-MAD ranked their faces.", "check_against_measurements": {"summary": "The valence offsets were compared with published measurements on 103 pairs, whatever face was measured, and the conduction offsets on 40, many of them derived from measured gaps. They were 0.91 and 0.93 eV off (root mean square). Half of the valence offsets were within 0.38 eV, but 19 missed by over 1 eV, and the worst by 3.9 eV. Sorted afterwards, those with a face that is said to be made neutral by a partly filled plane, or with a warning of a field, did no better than predicting no change, and those with a gap of over 6 eV were about 1.2 eV off. The work and the dipole are unchecked. About a fifth of the library was added after this comparison: most of its magnets, ordered alloys and semimetals, every crystal of over 24 atoms, and those with Pr, Nd or a noble gas.", "properties": {"valence offset": {"bar": "missed, with a mean error in a change of 0.92 eV, against a bar of 0.35 and 1.76 for predicting no change", "least_change_taken_as_resolved": "0.95 eV"}, "conduction offset": {"bar": "missed, with a mean error in a change of 0.70 eV, against a bar of 0.35 and 1.42 for predicting no change", "least_change_taken_as_resolved": "0.95 eV"}}}, "known_limit": "Our DFT code often warns that a k-mesh, which is shifted off Γ, lacks the crystal's symmetry. For 107 bulk crystals with that warning, the HSE06 gaps were within 0.1 eV of VASP's. Its effect on the slabs is untested.", "no_result": "The band edges of bulk GeSb₄Te₇ couldn't be calculated, so no DFT was run on the interface. The electrons did not reach self-consistency.", "run_times": ["structure search with the learned potential PET-MAD and D3 (93 atoms): 68 s on 16 vCPUs (AMD EPYC).", "r²SCAN+rVV10 potentials and edges of a bulk crystal in our DFT code, 2 runs (3 to 12 atoms): 4 to 17 s each on 16 vCPUs (AMD EPYC).", "HSE06 band edges of a bulk crystal in our DFT code, 2 runs (3 to 12 atoms): 5 to 36 s each on 16 vCPUs (AMD EPYC)."]}